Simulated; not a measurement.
{"formula": "Y3Re2O10", "space_group": "C2/m", "property": "magnetic ground state among collinear orders", "method": {"name": "r²SCAN", "program": "dft", "known_error": "On insulators without a U in our tests, it told rightly whether a magnet has a net moment or is an antiferromagnet in 124 of 135, missed measured ordered moments by 0.4 μB on average, and gave an order to 9 of 22 that really have none. Its competing phases and elements may have used any of our builds. Put on one zero, their energies agreed within 0.13 meV per atom in nine of ten, but about one magnetic run in fifty ended in another state."}, "notes": ["The moments are spins alone, and a site's is that within a sphere whose radius is about 0.4 of its atom's shortest bond.", "A label such as O3 counts that element's sites, in the structure's order.", "The values with spin–orbit coupling rest on a further run, with no atom moved and the spins started along c. All the others leave it out."], "caution": "Some of these results are doubtful; see the notes after them.", "values": {"magnetic_order": "antiferromagnetic", "kind_of_order_is_decided_in_this_method": true, "net_moment_μB_per_formula_unit": 0.0, "site_moments_μB": {"Re": [0.16, -0.16], "O3": [0.06, -0.06]}, "with_spin_orbit": {"sizes_of_spin_moments_μB": {"Re": 0.15}}, "without_it_on_the_same_k_points": {"sizes_of_spin_moments_μB": {"Re": 0.16}}, "list_of_orders": [{"order": "the ground state's order (spins opposed in half of the Re–Re pairs at 5.17 Å and 1/3 at 5.54 Å)", "energy_meV_per_magnetic_atom": -2.8}, {"order": "spins opposed in half of the Re–Re pairs at 5.17 Å and 2/3 at 5.54 Å", "energy_meV_per_magnetic_atom": -2.5}, {"order": "spins opposed in all of the Re–Re pairs at 5.17 Å and 1/3 at 5.54 Å", "energy_meV_per_magnetic_atom": -1.0}, {"order": "spins opposed in none of the Re–Re pairs at 5.17 Å and all at 5.54 Å", "energy_meV_per_magnetic_atom": -0.7}, {"order": "parallel spins", "energy_meV_per_magnetic_atom": 0}]}, "structure": {"cell": {"a": 7.587, "b": 7.467, "c": 6.944, "beta": 114.02}, "sites": [["Y", "2a", 0, 0, 0], ["Y", "4h", 0, 0.2552, 0.5], ["Re", "4i", 0.3671, 0, 0.8226], ["O", "4i", 0.0895, 0, 0.7141], ["O", "4i", 0.3372, 0, 0.5259], ["O", "4i", 0.3411, 0, 0.0909], ["O", "8j", 0.131, 0.2534, 0.2182]], "relaxed_in": "r²SCAN", "starting_structure": "a guess, made by putting other elements into another crystal's structure, and relaxing or resizing it with learned potentials"}, "ground_state": {"method": "r²SCAN", "program": "dft", "energy_above_hull_meV_per_atom": 48}, "notes_on_the_results": {"notes": ["By their coarse meshes of k-points, the list's energies can be several meV off.", "Spins are parallel out to 2.47 Å, and opposed in half of the Re–Re pairs at 5.17 Å and in half at 5.32 Å. The spins form alternating (1 1 −1) layers, 4.7 Å apart.", "This is the lowest state found from 13 collinear starts. The list's distances and energies, per Re, are from rougher runs with fewer k-points, on the structure relaxed from parallel spins. With the full k-points, and relaxed only where that promised a gain, this state lies 2.8 meV per Re below parallel spins. Relaxing this order promised next to no gain, so its structure is the one to which the parallel start relaxed. The list leaves out further states, from −0.4 up.", "In r²SCAN, a gap as narrow as this crystal's is often half the real one, or less."]}}